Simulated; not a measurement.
{"formula": "BaCu2F7", "space_group": "C2/c", "property": "altermagnetism and spin splitting", "method": {"name": "r²SCAN", "program": "dft", "known_error": "Its classing of a given order agreed with a second analysis for all 137 antiferromagnets in our tests, so it is as sure as the calculated order and structure."}, "notes": ["These values belong to the calculated collinear order, which may well not be the real one, and another order would have others.", "The remaining notes are on the crystal's structure and ground state.", "Without a U, r²SCAN can turn an insulating oxide or halide with moments into a metal.", "r²SCAN can give a metal moments that are too large, or that the real one lacks, and can choose the wrong order."], "structure": {"cell": {"a": 10.549, "b": 9.834, "c": 5.563, "beta": 118.2}, "sites": [["Ba", "4e", 0, 0.186, 0.25], ["Cu", "8f", 0.1881, 0.3912, 0.879], ["F", "4e", 0, 0.6868, 0.25], ["F", "8f", 0.1289, 0.044, 0.0097], ["F", "8f", 0.1294, 0.45, 0.506], ["F", "8f", 0.2485, 0.2174, 0.7735]], "relaxed_in": "r²SCAN", "starting_structure": "a guess, made by putting other elements into another crystal's structure, and relaxing or resizing it with learned potentials"}, "values": {"is_altermagnet": false, "largest_spin_moment_within_a_sphere_μB": 1.01, "best_other_order_less_best_altermagnet_meV_per_magnetic_atom": -32}, "ground_state": {"method": "r²SCAN", "program": "dft", "energy_above_hull_meV_per_atom": 0, "magnetic_order": "antiferromagnetic"}, "notes_on_the_results": {"notes": ["In the calculated order, spins are parallel out to 3.51 Å, and opposed in all of the Cu–Cu pairs at 3.52 Å and in all at 4.72 Å. The real crystal's pattern can be another.", "It isn't an altermagnet, since a translation takes one spin's atoms to the other's, which makes the two spins' bands the same at every k-point. Of the orders that were searched, the best altermagnet lies 32 meV per Cu higher. That compares the best order of each sort on the structure and k-points of the search's rougher runs, and so leaves out what each gains by relaxing."]}}